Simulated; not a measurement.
{"material": "amorphous Si₆₅Ta₃₅ oxynitride with 23% N", "family": "silicate, aluminate and oxynitride glasses", "design": {"Al": 0, "Mg": 0, "Sr": 0, "La": 0, "Y": 0, "Sc": 0, "Ta": 35, "Ti": 0, "nitrogen": 23}, "nominal_atomic_percent": {"Si": 22.03, "Ta": 11.86, "O": 50.9, "N": 15.21}, "method": "One small cell of this glass, which a learned potential quenched from the melt. r²SCAN in the DFT code relaxed the atoms without spin, in a cell whose volume the potential had set, and HSE06 was run on the result. A gap lies between a cell's highest filled and lowest empty levels at Γ, so tail and defect states count. The formation energy is from the elements' crystals and O₂ and N₂ molecules, with no correction. The quench is many orders of magnitude faster than any real melt's, and the glass has no hydrogen or pores, so a deposited film may be denser or lighter. This composition may crystallise, unmix or lose nitrogen when it is really melted.", "check_against_measurements": "None of these values has been checked against measurements.", "atoms_in_the_cell": {"N": 12, "O": 41, "Si": 17, "Ta": 10}, "shows_crystalline_order": false, "formation_energy_ev_per_atom": -2.395, "r2scan_gap_ev": 2.476, "hse06_gap_ev": 3.379, "relaxation": {"converged": true, "steps": 11, "energy_change_ev": -0.327, "largest_force_left_ev_per_angstrom": 0.012}, "structure_from_the_learned_potential": {"cubic_cell_side_angstrom": 10.553, "positions_angstrom": {"N": [[2.755, 8.261, 9.281], [0.019, 6.977, 5.13], [1.453, 3.014, 8.715], [8.474, 6.283, 2.484], [4.101, 7.404, 6.992], [3.665, 4.769, 2.326], [10.063, 1.558, 0.084], [1.447, 8.123, 3.258], [7.997, 1.083, 7.877], [9.275, 6.589, 7.473], [7.83, 4.021, 7.093], [4.074, 5.881, 10.031]], "O": [[9.503, 4.41, 0.046], [5.116, 9.085, 5.095], [1.451, 5.699, 9.202], [4.206, 2.923, 10.54], [1.381, 7.728, 7.169], [2.08, 7.003, 0.916], [4.056, 8.374, 2.454], [2.726, 4.895, 7.1], [6.117, 1.268, 5.85], [2.434, 1.987, 5.943], [5.871, 0.621, 3.246], [5.556, 9.802, 7.652], [1.144, 5.35, 3.276], [8.856, 5.136, 5.084], [0.612, 10.198, 4.769], [2.314, 0.462, 9.524], [9.716, 9.141, 6.658], [5.14, 5.048, 6.275], [0.45, 0.755, 7.277], [2.028, 2.879, 3.547], [3.14, 0.428, 3.919], [0.343, 9.32, 9.947], [2.823, 9.956, 7.131], [2.345, 9.591, 1.093], [0.111, 4.456, 7.038], [4.027, 1.964, 8.004], [6.623, 6.273, 7.904], [10.412, 10.165, 2.19], [2.842, 6.332, 4.96], [6.522, 4.654, 0.962], [5.752, 3.761, 8.621], [8.12, 6.84, 10.053], [9.195, 8.696, 3.745], [7.129, 7.446, 5.364], [5.881, 1.217, 9.703], [4.496, 2.61, 4.304], [7.257, 2.78, 4.331], [9.203, 1.108, 5.476], [1.407, 3.664, 1.263], [7.936, 9.969, 10.476], [7.473, 8.529, 8.134]], "Si": [[9.187, 5.016, 6.666], [10.257, 0.023, 6.068], [2.806, 8.413, 7.586], [5.931, 1.896, 4.331], [2.484, 8.203, 1.926], [1.978, 9.551, 10.064], [2.62, 6.656, 9.947], [1.446, 4.549, 7.993], [0.151, 9.261, 3.523], [1.407, 6.65, 4.208], [6.28, 4.709, 7.421], [2.992, 2.005, 4.456], [3.693, 5.879, 6.287], [7.994, 7.041, 8.468], [2.128, 4.22, 2.629], [10.417, 7.658, 6.668], [4.961, 2.44, 9.193]], "Ta": [[2.27, 1.227, 7.715], [8.181, 5.5, 0.849], [6.974, 10.474, 8.826], [4.557, 9.841, 3.563], [0.401, 3.173, 10.354], [4.597, 4.628, 0.741], [5.874, 8.204, 6.695], [9.716, 10.344, 0.451], [8.667, 6.897, 4.294], [7.797, 2.1, 6.275]]}}, "structure_relaxed_by_dft": {"cubic_cell_side_angstrom": 10.553, "positions_angstrom": {"N": [[2.698, 8.257, 9.309], [0.035, 6.969, 5.125], [1.398, 3.013, 8.742], [8.542, 6.374, 2.474], [4.091, 7.399, 7.043], [3.711, 4.792, 2.299], [10.1, 1.561, 0.189], [1.493, 8.123, 3.289], [7.959, 1.052, 7.837], [9.261, 6.595, 7.427], [7.84, 3.993, 7.013], [4.007, 5.839, 10.007]], "O": [[9.498, 4.412, 0.05], [5.04, 9.074, 5.095], [1.372, 5.693, 9.209], [4.245, 2.926, 0.028], [1.4, 7.692, 7.158], [2.028, 6.983, 0.93], [4.064, 8.352, 2.398], [2.73, 4.87, 7.134], [6.125, 1.249, 5.84], [2.459, 1.913, 5.923], [5.829, 0.531, 3.241], [5.525, 9.808, 7.599], [1.179, 5.367, 3.259], [8.861, 5.163, 5.043], [0.641, 10.178, 4.812], [2.313, 0.459, 9.515], [9.746, 9.136, 6.69], [5.153, 5.052, 6.309], [0.427, 0.771, 7.307], [2.041, 2.919, 3.559], [3.114, 0.434, 3.847], [0.305, 9.371, 9.995], [2.791, 9.96, 7.143], [2.319, 9.584, 1.11], [0.118, 4.467, 6.994], [3.982, 2.023, 8.018], [6.645, 6.225, 7.988], [10.402, 10.094, 2.226], [2.871, 6.299, 4.983], [6.591, 4.867, 0.916], [5.802, 3.725, 8.634], [8.239, 6.962, 10.035], [9.217, 8.697, 3.861], [7.102, 7.477, 5.381], [5.823, 1.166, 9.656], [4.513, 2.569, 4.257], [7.28, 2.691, 4.271], [9.205, 1.071, 5.449], [1.47, 3.702, 1.235], [7.949, 9.993, 10.44], [7.436, 8.527, 8.08]], "Si": [[9.196, 5.025, 6.625], [10.273, 0.016, 6.095], [2.779, 8.426, 7.616], [5.943, 1.834, 4.303], [2.474, 8.181, 1.911], [1.953, 9.571, 10.084], [2.56, 6.632, 9.961], [1.419, 4.545, 8.003], [0.176, 9.236, 3.578], [1.431, 6.638, 4.23], [6.311, 4.69, 7.44], [2.998, 2.004, 4.435], [3.7, 5.86, 6.326], [8.004, 7.062, 8.442], [2.18, 4.249, 2.617], [10.43, 7.651, 6.651], [4.938, 2.451, 9.208]], "Ta": [[2.25, 1.249, 7.735], [8.255, 5.616, 0.819], [6.952, 10.467, 8.82], [4.487, 9.804, 3.545], [0.39, 3.179, 10.398], [4.646, 4.66, 0.724], [5.833, 8.221, 6.679], [9.694, 10.364, 0.513], [8.641, 6.909, 4.286], [7.818, 2.083, 6.211]]}}, "run_times": ["a learned potential's quench at 7 K/ps in LAMMPS, 4 melts to a run, 4 runs (398 to 401 atoms): 5,250 to 5,423 s each on 4 vCPUs (AMD EPYC).", "a learned potential's quench of 6 small cells in LAMMPS (80 atoms): 223 s on 4 vCPUs (AMD EPYC).", "r²SCAN relaxation, 6 runs (80 to 82 atoms): 44 to 96 s each on 16 vCPUs (AMD EPYC, Intel Xeon).", "r²SCAN single point, 6 runs (80 to 82 atoms): 9 to 11 s each on 16 vCPUs (AMD EPYC).", "HSE06 single point, 6 runs (80 to 82 atoms): 19 to 72 s each on 16 vCPUs (AMD EPYC, Intel Xeon)."]}